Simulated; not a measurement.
{"property": "nucleation of a metal on a surface: a small cluster, flat against heaped", "metal": "Rh", "atoms": 6, "substrate": "W(110)", "series": ["Rh clusters on W(110), by the number of atoms", "Clusters of 6 atoms on W(110), by the metal", "Clusters of 6 Rh atoms, by the substrate"], "slab": "The slab was cut from the bulk crystal, and its lowest 48 atoms are held. Its cell has 96 atoms.", "method": "Plane-wave PAW DFT, with a dipole correction, a 3×3 k-mesh and 0.15 eV of Gaussian smearing, from which the energies are extrapolated to none. r²SCAN+rVV10 (cutoff 450 eV) chose the structures. RPBE (420 eV) and PBEsol (420 eV) relaxed those again wherever they give a value, with no wider search. Each of these has its own lattice constant. In the DFT code each final energy had a search for lower electronic states with collinear spins, which doesn't try every magnetic order. There is no spin–orbit, zero-point or thermal term, and no vibrations were calculated. The free atom is in each method's lowest state, which needn't be the real atom's.", "search": "The learned potentials PET-MAD-S v1.6.0 and PET-OMat-S v1.0.0 (with D3) relaxed 200 random, grown and altered starts, and any that split or came within 4.3 Å of its periodic image was dropped. r²SCAN+rVV10 at 450 eV on a 2×2 k-mesh shifted off Γ began to relax 12 of their low structures, and went on with 4, of which 3 had the full settings. A potential also chose some of the relaxations' steps, but every structure here ends on DFT's own forces (at most 0.06 eV/Å, or 0.08 in the other relaxed methods).", "definitions": "A cluster is heaped if an atom sits on top of others, or stands over 1.2 Å above one and clearly further from the slab, so an upright one counts. Any other is called flat, and can be tilted, puckered or even three-dimensional. Either may be a saddle. One under which a bond of the slab has parted counts apart, as reacted. Reactions, alloying and defects weren't searched for. But for their difference, the energies are of the lower of flat and heaped, and a positive binding is a gain.", "known_errors": "This method missed our own marks against measurements. In r²SCAN+rVV10, dimers' binding on metals had a median error of 47% (0.09 eV; always guessing the measured median gives 34%), too strong in 6 of 14, with the right sign in 10 of 11 changes over 0.1 eV. Lone atoms' binding, nearly all on metals, had a median error of 26% (0.53 eV; always guessing the measured median gives 15%), too strong in 21 of 26, with the right sign in 48 of 62 changes over 0.1 eV. Whether the flat cluster of six is the lower gave the observed wetting in 50 of 59 pairs, and wrongly said 'wets' in 9 and 'does not wet' in 0, while guessing that metals alone are wetted gets 50. No nitride, silica or passivated face was among these. A search of twice the effort from another seed, on 25 random pairs of this sort, ended over 0.1 eV lower for 8 of 129 structures and as much higher for 1 (by at most 1.2 eV, or 11% of that one's binding against free atoms). It found 6 forms that the first hadn't, and missed 3. With a denser mesh (and a metal one layer thicker) or a wider sheet, the binding per atom of 12 clusters of four against free atoms moved by at most 0.09 eV (2%). Heaped less flat moved by at most 0.11 eV (10% of its mean size), but for one case whose new search missed the lowest heap, by 2.0 eV.", "energies_eV": {"heaped less flat, for the whole cluster (positive if flat is lower)": {"r²SCAN+rVV10": 3.39, "RPBE": 3.19, "PBEsol": 3.15}, "binding per atom, against lone adatoms": {"r²SCAN+rVV10": 0.18, "RPBE": 0.1, "PBEsol": 0.2}, "binding of the last atom, against a lone adatom": {"r²SCAN+rVV10": 0.18, "RPBE": 0.09, "PBEsol": 0.22}, "energy per atom over the bulk metal": {"r²SCAN+rVV10": -0.71, "RPBE": -0.87, "PBEsol": -0.61}, "binding per atom, against free atoms": {"r²SCAN+rVV10": 6.5, "RPBE": 5.86, "PBEsol": 7.29}, "binding against two clusters, of 4 and 2 atoms": {"r²SCAN+rVV10": 0.41, "RPBE": 0.3, "PBEsol": 0.45}, "binding against two clusters, of 3 and 3 atoms": {"r²SCAN+rVV10": 0.47, "RPBE": 0.36, "PBEsol": 0.51}}, "agreement_on_the_sign": {"heaped less flat, for the whole cluster (positive if flat is lower)": "all 3 methods agree", "binding per atom, against lone adatoms": "all 3 methods agree"}, "structures_in_r²SCAN+rVV10": {"surface_cell_ang": [[10.95, -7.74], [7.3, 10.33]], "flat": {"shape": "a line", "raised_atoms": 0, "distances_between_neighbours_ang": [2.78, 2.78, 2.78, 2.8, 2.8], "each_atom's_nearest_in_the_slab_ang": ["W 2.43, W 2.51, W 2.77", "W 2.47, W 2.49, W 2.77", "W 2.47, W 2.48, W 2.80, W 2.83", "W 2.47, W 2.48, W 2.80, W 2.84", "W 2.47, W 2.49, W 2.77", "W 2.43, W 2.51, W 2.76"], "heights_over_the_clean_slab's_highest_atom_but_H_ang": [1.88, 1.87, 1.87, 1.87, 1.87, 1.88], "largest_move_of_a_slab_atom_but_H_ang": 0.17, "bader_charge_e": -3.76, "atoms'_Hirshfeld_moments_muB": [0.0, 0.0, 0.0, 0.0, 0.0, 0.0], "moment_of_the_cell_muB": 0.0, "work_function_eV": 4.3, "binding_within_the_cluster_lifted_off_and_frozen_eV": 7.17, "binding_of_that_frozen_cluster_to_the_slab_eV": 31.81, "distance_to_its_periodic_image_ang": 5.0, "atoms_from_its_middle_ang": ["Rh -6.97 0.00 0.00", "Rh -4.17 0.03 0.00", "Rh -1.39 0.01 0.00", "Rh 1.39 -0.01 0.00", "Rh 4.17 -0.03 0.00", "Rh 6.97 0.00 0.00"], "nearest_slab_atoms_ang": ["W -7.81 -1.35 -1.84", "W 7.80 1.35 -1.84", "W 2.40 1.36 -1.79", "W -2.41 -1.36 -1.79", "W 5.10 1.37 -1.81", "W -5.11 -1.37 -1.81", "W -0.33 1.36 -1.79", "W 0.32 -1.36 -1.79", "W -3.08 1.36 -1.80", "W 3.07 -1.36 -1.80", "W -5.83 1.34 -1.79", "W 5.83 -1.34 -1.79", "W 8.60 -1.29 -1.82", "W -8.61 1.29 -1.82"]}, "heaped": {"shape": "three-dimensional", "raised_atoms": 1, "distances_between_neighbours_ang": [2.51, 2.53, 2.65, 2.65, 2.69, 2.69, 2.7, 2.72, 2.83], "each_atom's_nearest_in_the_slab_ang": ["W 2.41, W 2.53", "W 2.42, W 2.54", "W 2.52, W 2.54, W 2.77", "W 3.57", "W 2.50, W 2.50, W 2.72", "W 2.45, W 2.46, W 2.80"], "heights_over_the_clean_slab's_highest_atom_but_H_ang": [1.91, 1.9, 1.98, 3.68, 1.94, 1.89], "largest_move_of_a_slab_atom_but_H_ang": 0.13, "bader_charge_e": -2.72, "atoms'_Hirshfeld_moments_muB": [0.0, 0.0, 0.0, 0.0, 0.0, 0.0], "moment_of_the_cell_muB": 0.0, "work_function_eV": 4.55, "binding_within_the_cluster_lifted_off_and_frozen_eV": 13.39, "binding_of_that_frozen_cluster_to_the_slab_eV": 22.19, "distance_to_its_periodic_image_ang": 7.2, "atoms_from_its_middle_ang": ["Rh 0.29 1.67 -0.30", "Rh -1.77 -1.26 -0.32", "Rh 0.90 -0.98 -0.23", "Rh -0.76 0.19 1.46", "Rh -2.39 1.36 -0.28", "Rh 3.73 -0.99 -0.33"], "nearest_slab_atoms_ang": ["W 1.12 2.89 -2.21", "W -2.67 -2.46 -2.22", "W 4.75 0.26 -2.17", "W 2.80 -2.40 -2.12", "W -1.64 2.86 -2.12", "W -3.55 0.16 -2.13", "W 0.10 -2.44 -2.13", "W -0.74 0.22 -2.11", "W 2.02 0.29 -2.13", "W 5.57 -2.37 -2.14", "W -4.38 2.77 -2.13"]}}, "lone_adatom": {"binding_against_the_free_atom_eV": {"r²SCAN+rVV10": 6.32, "RPBE": 5.75, "PBEsol": 7.09}, "in_r²SCAN+rVV10": {"each_atom's_nearest_in_the_slab_ang": ["W 2.45, W 2.45"], "heights_over_the_clean_slab's_highest_atom_but_H_ang": [1.85], "largest_move_of_a_slab_atom_but_H_ang": 0.07, "bader_charge_e": -0.66, "atoms'_Hirshfeld_moments_muB": [0.0], "moment_of_the_cell_muB": 0.0, "work_function_eV": 4.76}}, "free_atom's_unpaired_electrons": {"r²SCAN+rVV10": 3.0, "RPBE": 3.0, "PBEsol": 3.0}, "bulk_metal_cohesive_energy_eV": {"r²SCAN+rVV10": 5.79, "RPBE": 4.99, "PBEsol": 6.68}, "clean_slab_in_r²SCAN+rVV10": {"work_function_eV": 4.98}, "other_runs": "Those of the lone adatom, the clean slab and the other references are in this pair's record of two atoms, and each smaller cluster's in its own.", "run_times": ["search for a cluster's structures on the learned potential PET-MAD-S v1.6.0 (102 atoms): 495 s on 8 vCPUs (AMD EPYC).", "search for a cluster's structures on the learned potential PET-OMat-S v1.0.0 (102 atoms): 487 s on 8 vCPUs (AMD EPYC).", "r²SCAN+rVV10 points of a first look at a cluster (first steps chosen on PET-MAD-S v1.6.0, corrected to them), in the DFT code, 6 runs (102 atoms): 356 to 1,222 s each on 16 vCPUs (AMD EPYC, Intel Xeon).", "r²SCAN+rVV10 points of a first look at a cluster (first steps chosen on PET-OMat-S v1.0.0, corrected to them), in the DFT code, 6 runs (102 atoms): 336 to 617 s each on 16 vCPUs (AMD EPYC, Intel Xeon).", "r²SCAN+rVV10 points that relax a cluster (first steps chosen on PET-OMat-S v1.0.0, corrected to them), in the DFT code, 2 runs (102 atoms): 378 to 447 s each on 8 vCPUs (AMD EPYC).", "r²SCAN+rVV10 points that relax a cluster (first steps chosen on PET-OMat-S v1.0.0, corrected to them), in the DFT code (102 atoms): 1,281 s on 16 vCPUs (AMD EPYC).", "r²SCAN+rVV10 points that relax a cluster, with the search for lower states (first steps chosen on PET-OMat-S v1.0.0, corrected to them), in the DFT code, 2 runs (102 atoms): 808 to 1,456 s each on 32 vCPUs (AMD EPYC, Intel Xeon).", "r²SCAN+rVV10 points that relax a cluster, with the search for lower states (first steps chosen on PET-MAD-S v1.6.0, corrected to them), in the DFT code (102 atoms): 861 s on 32 vCPUs (AMD EPYC).", "RPBE points that relax a cluster, with the search for lower states (first steps chosen on PET-OMat-S v1.0.0, corrected to them), in the DFT code (102 atoms): 339 s on 32 vCPUs (AMD EPYC).", "PBEsol points that relax a cluster, with the search for lower states (first steps chosen on PET-OMat-S v1.0.0, corrected to them), in the DFT code (102 atoms): 225 s on 32 vCPUs (Intel Xeon).", "r²SCAN+rVV10 single points of a cluster lifted off its slab, with the search for lower states, in the DFT code, 2 runs (6 atoms): 1,348 to 2,287 s each on 8 vCPUs (AMD EPYC).", "RPBE points that relax a cluster, with the search for lower states (first steps chosen on PET-MAD-S v1.6.0, corrected to them), in the DFT code (102 atoms): 492 s on 32 vCPUs (Intel Xeon).", "PBEsol points that relax a cluster, with the search for lower states (first steps chosen on PET-MAD-S v1.6.0, corrected to them), in the DFT code (102 atoms): 342 s on 32 vCPUs (AMD EPYC)."]}